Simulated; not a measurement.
{"series": "Paramagnetic pairs with an interstitial N in wurtzite GaN, at the charge +2", "what_changes": "its partner (a small v is a vacancy)", "about": "These values are gathered from the members' own records, and the series may have further members that aren't given here. A pair of members is compared in the methods that have both. The methods disagree on it if two put it in opposite orders, each by more than any stated margin, and it's otherwise too close to tell if one is within that margin. Signs are counted likewise. A percentage is null where the mean size is within the margin. Agreement between methods doesn't show that they're right.", "quantities": [{"quantity": "the principal hyperfine coupling of ⁶⁹Ga, for the shell and along the axis where it's largest in HSE06, in MHz", "methods_and_checks": ["These are calculated by DFT in VASP, in HSE06, a dielectric-dependent PBE0, r²SCAN and PBEsol, all at HSE06's static structure, with no spin–orbit coupling. Even in the hybrids, a small isotropic part can be off by tens of per cent or more for that reason, as each record's tests on radicals show. Each cell has one k-point. For the same spin density a coupling goes as 1/S. Against measured couplings, HSE06's median error in size was 7% for nuclei other than transition-metal guests' own, which passed our check, and 39% for those, which missed it: d³ and d⁵ ions were too small, and the d⁷ and d⁸ ions of Co, Ni and Cu too large."], "members": [{"member": "Al_Ga, S = 1/2", "HSE06": 112.0, "DD-PBE0": 120.0, "r²SCAN": 144.0, "PBEsol": 168.0}, {"member": "B_Ga, S = 1/2", "HSE06": 117.0, "DD-PBE0": 120.0, "r²SCAN": 132.0, "PBEsol": 135.0}, {"member": "Fe_Ga, S = 2", "note": "has opposed spins", "HSE06": 10.9, "DD-PBE0": 11.8, "r²SCAN": 11.8, "PBEsol": 15.2}, {"member": "Mn_Ga, S = 1/2", "note": "has opposed spins", "HSE06": 83.6}, {"member": "Sc_Ga, S = 1/2", "HSE06": 68.4, "DD-PBE0": 73.8, "r²SCAN": 88.0, "PBEsol": 108.0}]}, {"quantity": "the principal hyperfine coupling of ¹⁴N, for the shell and along the axis where it's largest in HSE06, in MHz", "methods_and_checks": ["These are calculated by DFT in VASP, in HSE06, a dielectric-dependent PBE0, r²SCAN and PBEsol, all at HSE06's static structure, with no spin–orbit coupling. Even in the hybrids, a small isotropic part can be off by tens of per cent or more for that reason, as each record's tests on radicals show. Each cell has one k-point. For the same spin density a coupling goes as 1/S. Against measured couplings, HSE06's median error in size was 7% for nuclei other than transition-metal guests' own, which passed our check, and 39% for those, which missed it: d³ and d⁵ ions were too small, and the d⁷ and d⁸ ions of Co, Ni and Cu too large."], "members": [{"member": "Al_Ga, S = 1/2", "HSE06": 78.9, "DD-PBE0": 74.9, "r²SCAN": 87.9, "PBEsol": 62.8}, {"member": "B_Ga, S = 1/2", "HSE06": 105.0, "DD-PBE0": 98.0, "r²SCAN": 114.0, "PBEsol": 75.3}, {"member": "Fe_Ga, S = 2", "note": "has opposed spins", "HSE06": 7.44, "DD-PBE0": 7.19, "r²SCAN": 9.12, "PBEsol": 6.28}, {"member": "Mn_Ga, S = 1/2", "note": "has opposed spins", "HSE06": -68.9}, {"member": "Sc_Ga, S = 1/2", "HSE06": 55.9, "DD-PBE0": 53.2, "r²SCAN": 61.8, "PBEsol": 44.8}]}]}